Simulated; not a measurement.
{"formula": "Ti5ZnSn3", "space_group": "P6_3/mcm", "property": "a calculation that gave no result", "of": {"calculation": "a calculation of field gradients", "settings": {"element": "Zn", "spin_orbit": false}}, "method": {"name": "a calculation of field gradients, for the crystal as relaxed in r²SCAN", "program": "dft"}, "notes": ["The remaining notes are on the crystal's structure and ground state.", "r²SCAN can give a metal moments that are too large, or that the real one lacks, and can choose the wrong order."], "caution": "The crystal's structure or ground state is in some doubt; see the notes after the results.", "structure": {"cell": {"a": 8.188, "c": 5.585}, "sites": [["Ti", "4d", "1/3", "2/3", 0], ["Ti", "6g", 0.2698, 0, 0.25], ["Zn", "2b", 0, 0, 0], ["Sn", "6g", 0.6169, 0, 0.25]], "relaxed_in": "r²SCAN", "starting_structure": "a guess, made by putting other elements into another crystal's structure, and relaxing or resizing it with learned potentials"}, "ground_state": {"method": "r²SCAN", "program": "dft", "energy_above_hull_meV_per_atom": 0, "magnetic_order": "antiferromagnetic", "kind_of_order_is_decided_in_this_method": false}, "notes_on_the_results": {"notes": ["The electrons settled in another state when they were calculated again.", "The remaining notes are on the crystal's structure and ground state.", "The magnetic order is undecided, since the lowest states are too close to rank with confidence."]}, "run_times": {"this_calculation": ["r²SCAN single point with electric field gradients, 2 runs (36 atoms, 108 k-points, spin-polarised): 4.1 to 8.3 min each on 16 vCPUs (Intel Xeon)."]}}